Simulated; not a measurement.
{"material": "P6₃/mmc CrSb(10-10) on I4₁/a SrZnF₄(101)", "family": "metals on semiconductors and insulators", "design": {"substrate": "SrZnF4", "film": "CrSb", "fit": 1}, "method": "One abrupt interface between two stoichiometric slabs in vacuum, at 0 K, with the film strained to the substrate. Indices are on the axes of each space group's standard setting. Each crystal was relaxed beforehand in r²SCAN+rVV10 in VASP. The learned potential PET-MAD ranked its faces and endings, and with D3 chose the arrangement, and but for magnetic metals and some other magnets set the film's thinning and inner displacements and each slab's far face, which DFT holds as they are. r²SCAN+rVV10 in our DFT code (PAW, 480 eV, dipole correction) relaxed up to 6 Å on each side of the interface, and the same atoms of each slab alone, for up to three pairs of endings. The values are those of the pair with the highest work of separation less the cost of its two cuts, which is the potential's less what the bare slabs gain in DFT. Band edges are those of the unstrained bulk crystals in HSE06, plus any spin–orbit shift from r²SCAN in VASP, lined up by the atoms' potentials in each slab's middle, and followed to the interface along any field there.", "check_against_measurements": {"summary": "The barriers were compared with published measurements on 249 pairs, whatever face was measured and with a pair's two barriers related by its measured gap, and were 0.45 eV off for electrons and 0.53 for holes (root mean square), with the largest misses on wide gaps. Their differences between two substrates under one metal beat predicting none, though for electrons only narrowly without the gaps of over 5 eV, but those between two metals on one substrate didn't: they were 0.44 eV off against 0.38, though 70% of those measured at 0.2 eV or more had the right sign. The works were compared with those of 62 pairs, mostly from liquid drops on ceramics or glass and then raised by 28% (the median by which the solid metals' calculated surface energies exceed their liquids' measured surface tensions), and were 0.76 J/m² too high on average, most of all on nitrides, SiC and diamond, and their differences were worse than predicting none (1.04 against 0.54 J/m²). The dipole is unchecked. Where two metals' barriers were calculated to differ by 0.65 eV or more, the measured difference was typically a third of that, so a ranking of metals is the calculation's, and may not hold in real contacts. The 25 electron barriers that were calculated at 0.6 eV or less, with 1.5 eV or more for holes, were 0.5 eV too low on average. About a fifth of the library was added after this comparison: most of its magnets, ordered alloys and semimetals, every crystal of over 24 atoms, and those with Pr, Nd or a noble gas. Eleven electron barriers with those metals, seven of them Cr's, were then 0.77 eV off, or 0.43 without Cr on BN, which was 2.2 eV too low. Three more were stopped unfinished.", "properties": {"electron barrier": {"bar": "missed, with an error in a change of substrate of 0.63 eV, against a bar of 0.40 and 1.31 for predicting no change", "least_change_taken_as_resolved": "0.65 eV"}, "hole barrier": {"bar": "missed, with an error in a change of substrate of 0.80 eV, against a bar of 0.40 and 1.71 for predicting no change", "least_change_taken_as_resolved": "0.8 eV"}}, "failed": {"a barrier's change between two metals on one substrate": "an error of 0.44 eV, against a bar of 0.40 and 0.38 for predicting no change", "work of separation": "an error in a change of 1.04 J/m², against a bar of 0.45 and 0.54 for predicting no change"}}, "known_limit": "Against measurements of liquid metals on crystals with a gap, this method's works of separation did worse than predicting no change. They are those of ideal, clean faces, and can be many times the measured ones, above all on diamond, SiC and nitrides. Our DFT code often warns that a k-mesh, which is shifted off Γ, lacks the crystal's symmetry. For 107 bulk crystals with that warning, the HSE06 gaps were within 0.1 eV of VASP's. Its effect on the slabs is untested.", "warnings": ["r²SCAN often makes a magnetic metal's moments too large, as it may CrSb's.", "Nothing tests how far the two crystals would react in time, or whether this interface could be grown. Other faces, endings or oxygen contents can give very different values."], "caution": "Some of these results are doubtful; see the notes after them.", "substrate": {"formula": "SrZnF4", "space_group": "I4_1/a", "lattice_lengths_A": [5.427, 5.427, 11.55], "face": "(101)", "cells_in_the_ending": 1, "outer_planes_before_relaxing": "F, Zn at 0.4 Å, F at 0.8 Å, F at 1.2 Å", "on_the_relaxed_bare_face": "each element's outermost atom lies at a depth of 0.0 Å for F, 0.8 Å for Zn and 1.4 Å for Sr", "hse06_gap_eV": 7.66, "r2scan_rvv10_gap_without_spin_orbit_coupling_eV": 5.89, "spin_orbit_coupling_included": true, "bare_ionisation_energy_eV": 9.94, "bare_electron_affinity_eV": 2.29}, "film": {"formula": "CrSb", "space_group": "P6_3/mmc", "lattice_lengths_A": [4.161, 4.161, 5.501], "face": "(10-10)", "cells_in_the_ending": 1, "outer_planes_before_relaxing": "Sb, Cr₂ at 1.2 Å, Sb at 2.4 Å", "on_the_relaxed_bare_face": "each element's outermost atom lies at a depth of 0.0 Å for Sb and 1.1 Å for Cr", "space_group_note": "The group is that without the spins. The cell was relaxed in a magnetic order of lower symmetry.", "note": "The lattice lengths are the unstrained crystal's, and the bare levels the strained film's.", "bare_work_function_eV": 4.97}, "fit": "3 cells of CrSb(10-10) on 2 of SrZnF₄(101), with [0001] along [010], in 69.3 Å² and 144 atoms; the film is strained by +2.2% and −1.4% in the plane and −0.5% along its normal", "values": {"electron_barrier_eV": 2.78, "hole_barrier_eV": 4.88, "work_of_separation_J_per_m2": 1.02, "shortest_distance_across_A": 1.94, "interface_dipole_eV": -0.1}, "standard_errors": {}, "definitions": {"electron_barrier_eV": "The substrate's conduction edge less the Fermi level.", "hole_barrier_eV": "The Fermi level less the substrate's valence edge.", "work_of_separation_J_per_m2": "The energy to part the interface into two relaxed slabs, with the film still strained.", "shortest_distance_across_A": "The shortest distance between an atom of the substrate and one of the film.", "interface_dipole_eV": "How far joining raises the film's levels against the substrate's, from where a common vacuum level puts them."}, "search": ["the learned potential PET-MAD, with D3's dispersion, relaxed 32 placings, and has a work of separation of 1.34 J/m² for this one", "SrZnF₄ ends, before relaxing and in one cell of its face, in F, Zn at 0.4 Å, F at 0.8 Å, F at 1.2 Å", "CrSb ends, before relaxing and in one cell of its face, in Sb, Cr₂ at 1.2 Å, Sb at 2.4 Å", "the potential has no spin, and was given V in place of Cr", "in the search, magnetic CrSb kept its bulk's structure throughout"], "other_endings": [], "bonding": "shortest distance across 1.94 Å (Cr–F, the film's atom first); contacts within 1.17 times their covalent radii and 0.7 Å of both atoms' shortest: Cr–F 5.8 per nm² at 1.94–2.02 Å, Sb–Zn 2.9 per nm² at 2.53–3.05 Å, Cr–Zn 2.9 per nm² at 2.68–2.86 Å, Sb–Sr 1.4 per nm² at 3.39 Å", "magnetism": ["bulk CrSb is antiferromagnetic, with 3.4 µB on Cr, which came lowest from 6 collinear starts in VASP's r²SCAN before it was relaxed, by 107 meV for each magnetic atom; longer and non-collinear orders weren't tried, and the real crystal's may differ", "in our DFT code's spheres, which differ from VASP's, its magnetic atoms nearest the interface have 2.5 to 3.1 µB on Cr, against 3.4 µB on Cr at the bare face; inside the slab they have 3.2 µB on Cr", "CrSb's cells are counted as magnetic ones, and its slab's moments needn't cancel", "with spins started as in the bulk, the joined cell has 0.0 µB, and its parts 0.0"], "moments_of_the_structures_atoms_bohr_magnetons": [0.0, 0.0, 0.0, 0.0, -0.0, 0.0, 0.0, 0.0, 0.0, 0.0, 0.0, 0.0, -0.0, 0.0, -0.0, 0.0, -0.0, 0.0, 0.0, -0.0, -0.0, 0.0, -0.0, 0.0, 0.0, -0.0, 0.0, -0.0, -0.0, 0.0, 0.0, -0.0, 0.0, 0.0, 0.0, -0.0, -0.0, 0.0, 0.0, -0.0, -0.0, 0.0, -0.0, 0.0, -0.0, 0.0, 0.0, -0.0, 0.0, 0.0, 0.0, 0.0, -0.0, 0.0, 0.0, -0.0, 0.0, 0.0, -0.0, 0.0, -0.0, -0.0, 0.0, 0.0, -0.0, -0.0, 0.0, -0.0, -0.0, -0.0, 0.0, 0.0, -0.0, -0.0, 0.0, -0.0, 0.0, 0.0, -0.0, -0.0, -0.0, -0.0, -0.0, -0.0, 0.0, -0.0, -0.0, -0.0, -0.0, -0.0, 0.01, -0.0, 0.0, -0.0, 0.0, 0.0, 0.0, 3.4, -3.4, 0.0, 0.0, 3.19, -3.19, -0.0, 0.0, 3.21, -3.18, 0.0, 0.01, 3.06, -3.11, -0.01, -0.0, 3.4, -3.4, 0.0, 0.0, 3.19, -3.19, -0.0, -0.0, 3.19, -3.19, 0.0, 0.0, 2.53, -2.54, -0.0, -0.0, 3.4, -3.4, 0.0, -0.0, 3.19, -3.19, -0.0, 0.0, 3.19, -3.2, 0.01, 0.0, 2.64, -2.63, 0.02], "structure": {"cell_A": [[5.427, 0.0, 0.0], [0.0, 12.762, 0.0], [0.0, 0.0, 48.0]], "symbols": "F Zn F F Sr F F Sr F F Zn F F Zn F F Sr F F Sr F F Zn F F Zn F F Sr F F Sr F F Zn F F Zn F F Sr F F Sr F F Zn F F Zn F F Sr F F Sr F F Zn F F Zn F F Sr F F Sr F F Zn F F Zn F F Sr F F Sr F F Zn F F Zn F F Sr F F Sr F F Zn F Sb Cr Cr Sb Sb Cr Cr Sb Sb Cr Cr Sb Sb Cr Cr Sb Sb Cr Cr Sb Sb Cr Cr Sb Sb Cr Cr Sb Sb Cr Cr Sb Sb Cr Cr Sb Sb Cr Cr Sb Sb Cr Cr Sb Sb Cr Cr Sb", "substrate_atoms": 96, "positions_from_the_learned_potential_A": [[4.4, 0.72, 7.18], [5.37, 2.12, 7.96], [1.28, 3.64, 7.94], [4.2, 3.66, 8.18], [0.18, 5.72, 8.55], [1.43, 1.21, 8.82], [4.24, 1.17, 9.82], [2.67, 3.14, 9.91], [3.73, 5.38, 10.35], [0.99, 4.76, 10.7], [0.09, 0.46, 11.12], [1.32, 1.88, 11.54], [4.05, 3.1, 11.96], [0.0, 4.38, 12.32], [4.52, 0.29, 12.75], [4.52, 5.87, 13.13], [2.71, 1.77, 13.55], [1.37, 3.86, 13.57], [4.06, 3.44, 14.75], [2.71, 5.53, 14.78], [0.91, 1.43, 15.19], [3.62, 0.63, 15.57], [0.0, 2.92, 16.0], [1.37, 4.21, 16.4], [4.06, 5.39, 16.83], [2.71, 0.31, 17.23], [4.52, 2.59, 17.67], [1.8, 1.79, 18.04], [2.71, 4.07, 18.46], [1.37, 6.17, 18.48], [4.06, 5.75, 19.66], [5.43, 1.46, 19.69], [0.91, 3.74, 20.11], [3.62, 2.94, 20.48], [5.33, 5.1, 21.0], [4.11, 0.22, 21.29], [1.43, 1.39, 21.7], [2.68, 2.81, 22.16], [4.21, 4.68, 22.56], [1.47, 4.16, 22.87], [0.16, 12.62, 23.14], [3.71, 2.02, 23.68], [1.09, 1.74, 24.46], [5.24, 3.74, 24.71], [0.51, 6.03, 25.14], [3.15, 4.75, 25.31], [2.58, 0.71, 25.17], [5.23, 3.24, 27.37], [1.69, 7.1, 7.18], [2.65, 8.51, 7.96], [3.99, 10.02, 7.94], [1.49, 10.04, 8.18], [2.89, 12.1, 8.55], [4.15, 7.59, 8.82], [1.52, 7.55, 9.82], [5.38, 9.52, 9.91], [1.02, 11.76, 10.35], [3.7, 11.14, 10.7], [2.8, 6.84, 11.12], [4.04, 8.26, 11.54], [1.34, 9.48, 11.96], [2.71, 10.76, 12.32], [1.8, 6.67, 12.75], [1.8, 12.25, 13.13], [0.0, 8.15, 13.55], [4.08, 10.24, 13.57], [1.35, 9.82, 14.75], [5.43, 11.91, 14.78], [3.62, 7.81, 15.19], [0.91, 7.01, 15.57], [2.71, 9.3, 16.0], [4.08, 10.59, 16.4], [1.35, 11.77, 16.83], [0.0, 6.69, 17.23], [1.8, 8.97, 17.67], [4.52, 8.17, 18.04], [0.0, 10.45, 18.46], [4.08, 12.55, 18.48], [1.35, 12.13, 19.66], [2.71, 7.84, 19.69], [3.62, 10.12, 20.11], [0.91, 9.32, 20.48], [2.83, 11.7, 20.74], [1.04, 6.64, 21.46], [3.85, 7.68, 21.94], [0.08, 8.66, 22.07], [2.05, 11.28, 22.44], [4.78, 10.3, 22.83], [2.52, 6.32, 23.57], [1.34, 8.44, 23.53], [3.89, 7.87, 25.03], [2.94, 10.06, 24.3], [3.98, 12.22, 24.8], [1.43, 11.82, 25.03], [5.08, 7.21, 26.52], [5.24, 11.73, 27.48], [5.23, 7.46, 40.82], [3.88, 9.59, 39.63], [1.16, 9.59, 39.63], [2.52, 11.72, 38.43], [5.23, 9.59, 37.23], [3.88, 11.72, 36.04], [1.16, 11.72, 36.04], [2.52, 9.59, 34.84], [5.23, 7.46, 33.65], [3.88, 9.59, 32.45], [1.16, 9.59, 32.45], [2.52, 11.72, 31.26], [5.23, 9.59, 30.06], [3.88, 7.46, 28.87], [1.16, 7.46, 28.87], [2.52, 9.59, 27.67], [5.23, 11.72, 40.82], [3.88, 1.08, 39.63], [1.16, 1.08, 39.63], [2.52, 3.21, 38.43], [5.23, 1.08, 37.23], [3.88, 3.21, 36.04], [1.16, 3.21, 36.04], [2.52, 1.08, 34.84], [5.23, 11.72, 33.65], [3.88, 1.08, 32.45], [1.16, 1.08, 32.45], [2.52, 3.21, 31.26], [5.23, 1.08, 30.06], [3.88, 11.72, 28.87], [1.16, 11.72, 28.87], [2.52, 1.08, 27.67], [5.23, 3.21, 40.82], [3.88, 5.33, 39.63], [1.16, 5.33, 39.63], [2.52, 7.46, 38.43], [5.23, 5.33, 37.23], [3.88, 7.46, 36.04], [1.16, 7.46, 36.04], [2.52, 5.33, 34.84], [5.23, 3.21, 33.65], [3.88, 5.33, 32.45], [1.16, 5.33, 32.45], [2.52, 7.46, 31.26], [5.23, 5.33, 30.06], [3.88, 3.21, 28.87], [1.16, 3.21, 28.87], [2.52, 5.33, 27.67]], "relaxed_positions_A": [[4.4, 0.72, 7.18], [5.37, 2.12, 7.96], [1.28, 3.64, 7.94], [4.2, 3.66, 8.18], [0.18, 5.72, 8.55], [1.43, 1.21, 8.82], [4.24, 1.17, 9.82], [2.67, 3.14, 9.91], [3.73, 5.38, 10.35], [0.99, 4.76, 10.7], [0.09, 0.46, 11.12], [1.32, 1.88, 11.54], [4.05, 3.1, 11.96], [0.0, 4.38, 12.32], [4.52, 0.29, 12.75], [4.52, 5.87, 13.13], [2.71, 1.77, 13.55], [1.37, 3.86, 13.57], [4.06, 3.44, 14.75], [2.71, 5.53, 14.78], [0.91, 1.43, 15.19], [3.62, 0.63, 15.57], [0.0, 2.92, 16.0], [1.37, 4.21, 16.4], [4.06, 5.39, 16.83], [2.71, 0.31, 17.23], [4.52, 2.59, 17.67], [1.8, 1.79, 18.04], [2.71, 4.07, 18.46], [1.37, 6.17, 18.48], [4.06, 5.75, 19.66], [5.43, 1.46, 19.69], [0.91, 3.74, 20.11], [3.62, 2.94, 20.48], [5.35, 5.12, 21.01], [4.15, 0.13, 21.24], [1.46, 1.37, 21.66], [2.66, 2.82, 22.18], [4.16, 4.74, 22.51], [1.38, 4.2, 22.7], [0.1, 12.7, 23.17], [3.87, 2.0, 23.49], [1.22, 1.82, 24.33], [5.23, 3.76, 24.63], [0.37, 6.08, 25.1], [2.98, 4.43, 25.0], [2.53, 0.77, 25.3], [5.23, 3.53, 27.28], [1.69, 7.1, 7.18], [2.65, 8.51, 7.96], [3.99, 10.02, 7.94], [1.49, 10.04, 8.18], [2.89, 12.1, 8.55], [4.15, 7.59, 8.82], [1.52, 7.55, 9.82], [5.38, 9.52, 9.91], [1.02, 11.76, 10.35], [3.7, 11.14, 10.7], [2.8, 6.84, 11.12], [4.04, 8.26, 11.54], [1.34, 9.48, 11.96], [2.71, 10.76, 12.32], [1.8, 6.67, 12.75], [1.8, 12.25, 13.13], [0.0, 8.15, 13.55], [4.08, 10.24, 13.57], [1.35, 9.82, 14.75], [5.43, 11.91, 14.78], [3.62, 7.81, 15.19], [0.91, 7.01, 15.57], [2.71, 9.3, 16.0], [4.08, 10.59, 16.4], [1.35, 11.77, 16.83], [0.0, 6.69, 17.23], [1.8, 8.97, 17.67], [4.52, 8.17, 18.04], [0.0, 10.45, 18.46], [4.08, 12.55, 18.48], [1.35, 12.13, 19.66], [2.71, 7.84, 19.69], [3.62, 10.12, 20.11], [0.91, 9.32, 20.48], [2.77, 11.66, 20.81], [1.06, 6.67, 21.43], [3.85, 7.71, 21.94], [0.05, 8.74, 22.09], [1.95, 11.26, 22.47], [4.7, 10.34, 22.88], [2.48, 6.3, 23.56], [1.3, 8.46, 23.54], [3.78, 7.9, 25.02], [2.85, 10.12, 24.39], [3.9, 12.29, 24.81], [1.37, 11.92, 25.08], [4.94, 7.19, 26.48], [5.2, 11.99, 27.45], [5.21, 7.74, 40.79], [3.85, 9.87, 39.59], [1.14, 9.87, 39.59], [2.5, 12.0, 38.4], [5.21, 9.87, 37.2], [3.85, 12.0, 36.0], [1.14, 12.0, 36.0], [2.5, 9.87, 34.81], [5.21, 7.74, 33.61], [3.85, 9.87, 32.42], [1.14, 9.87, 32.43], [2.5, 11.99, 31.24], [5.23, 9.85, 30.01], [3.88, 7.75, 28.87], [1.09, 7.71, 28.81], [2.47, 9.82, 27.75], [5.21, 12.0, 40.79], [3.85, 1.36, 39.59], [1.14, 1.36, 39.59], [2.5, 3.49, 38.4], [5.21, 1.36, 37.2], [3.85, 3.49, 36.0], [1.14, 3.49, 36.0], [2.5, 1.36, 34.81], [5.21, 12.0, 33.61], [3.86, 1.37, 32.41], [1.14, 1.37, 32.42], [2.5, 3.5, 31.19], [5.22, 1.38, 30.02], [3.86, 11.97, 28.85], [1.14, 12.0, 28.84], [2.54, 1.37, 27.76], [5.21, 3.49, 40.79], [3.85, 5.62, 39.59], [1.14, 5.62, 39.59], [2.5, 7.74, 38.4], [5.21, 5.62, 37.2], [3.85, 7.74, 36.0], [1.14, 7.74, 36.0], [2.5, 5.62, 34.81], [5.21, 3.49, 33.61], [3.86, 5.61, 32.42], [1.13, 5.61, 32.42], [2.48, 7.74, 31.23], [5.21, 5.62, 30.01], [3.89, 3.51, 28.78], [1.15, 3.53, 28.76], [2.56, 5.71, 27.68]], "largest_force_eV_per_A": 0.072}, "notes_on_the_results": {"warnings": ["The joined cell has rearranged, moving an atom of F in SrZnF₄ by 3.7 Å, and another search could end elsewhere.", "The crystals have begun to react or mix, and the values include that. These atoms have lost at least half of their shortest bonds to their own crystal, and are bonded to the other: 2 F of SrZnF₄ (from Zn to Cr)."]}, "run_times": ["structure search with the learned potential PET-MAD and D3 (144 atoms): 408 s on 16 vCPUs (AMD EPYC).", "r²SCAN+rVV10 potentials and edges of a bulk crystal in our DFT code (12 atoms): 11 s on 16 vCPUs (Intel Xeon).", "HSE06 band edges of a bulk crystal in our DFT code (12 atoms): 19 s on 16 vCPUs (AMD EPYC).", "r²SCAN+rVV10 relaxation of a slab in our DFT code, 3 runs (48 to 144 atoms): 97 to 3,448 s each on 16 vCPUs (AMD EPYC, Intel Xeon).", "r²SCAN+rVV10 single point of a slab in our DFT code (144 atoms): 410 s on 60 vCPUs (Intel Xeon).", "r²SCAN+rVV10 single point of a slab in our DFT code, 2 runs (48 to 96 atoms): 61 to 104 s each on 16 vCPUs (AMD EPYC, Intel Xeon)."]}